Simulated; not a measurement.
{"series": "The (001) films of NiSi (MnP type) with both faces ending in Si that, as cut, lies 0.59 Å above the next layer, of Ni, with N on the upper face", "what_changes": "the thickness", "about": "These values are gathered from the members' own records, and the series may have further members that aren't given here. A pair of members is compared in the methods that have both. The methods disagree on it if two put it in opposite orders, each by more than any stated margin, and it's otherwise too close to tell if one is within that margin. Signs are counted likewise. A percentage is null where the mean size is within the margin. Agreement between methods doesn't show that they're right.", "quantities": [{"quantity": "the ballistic conductance per area along [010], in 1/(fΩ m²)", "methods_and_checks": ["Plane-wave DFT in VASP, for perfect, free-standing cuts through the crystal, relaxed in r²SCAN, and scaled to each other method's lattice. The cover has one atom in each repeat of the bare film, or 5.9 per nm². It's perfectly ordered, so it changes the bands but scatters nothing. Its atoms lie 3.3 Å apart, in rows that are 5.1 Å apart and run at 0° to [010] and 90° to [100]. Sizes are nominal. The ballistic conductance counts the open channels at 300 K, and isn't a resistivity. It hasn't been checked against measurements."], "members": [{"member": "0.84 nm, of Ni6NSi6", "note": "It has moments in r²SCAN, unlike the bulk in these runs. r²SCAN tends to overestimate a metal's moments, so they may be too large or spurious. Only r²SCAN's values are of a state with spin, as the other methods' final runs have none, which is part of their spread. In r²SCAN its moments gain under 5 meV, and weren't checked on denser k-points, so the state with no spin may be as low. In r²SCAN two starts ended in different states of the spins. ", "r²SCAN": 0.693, "PBEsol": 0.69, "RPBE": 0.672}, {"member": "1.11 nm, of Ni8NSi8", "r²SCAN": 0.611, "PBEsol": 0.61, "RPBE": 0.59}], "agreement": {"margin": 0.02, "all methods": {"on_each_member's_sign": {"agree": 2, "disagree": 0}, "on_each_pair's_order": {"agree": 1, "disagree": 0}}, "PBEsol against r²SCAN": {"on_each_member's_sign": {"agree": 2, "disagree": 0}, "on_each_pair's_order": {"agree": 1, "disagree": 0}, "mean_difference": -0.002, "mean_absolute_difference_as_percent_of_the_mean_size": 0.3, "mean_absolute_difference_in_changes_between_members_as_percent_of_their_mean_size": 2.4}, "RPBE against r²SCAN": {"on_each_member's_sign": {"agree": 2, "disagree": 0}, "on_each_pair's_order": {"agree": 1, "disagree": 0}, "mean_difference": -0.021, "mean_absolute_difference_as_percent_of_the_mean_size": 3.2, "mean_absolute_difference_in_changes_between_members_as_percent_of_their_mean_size": 0.0}}}, {"quantity": "the ballistic conductance per area along [100], in 1/(fΩ m²)", "methods_and_checks": ["Plane-wave DFT in VASP, for perfect, free-standing cuts through the crystal, relaxed in r²SCAN, and scaled to each other method's lattice. The cover has one atom in each repeat of the bare film, or 5.9 per nm². It's perfectly ordered, so it changes the bands but scatters nothing. Its atoms lie 3.3 Å apart, in rows that are 5.1 Å apart and run at 0° to [010] and 90° to [100]. Sizes are nominal. The ballistic conductance counts the open channels at 300 K, and isn't a resistivity. It hasn't been checked against measurements."], "members": [{"member": "0.84 nm, of Ni6NSi6", "note": "It has moments in r²SCAN, unlike the bulk in these runs. r²SCAN tends to overestimate a metal's moments, so they may be too large or spurious. Only r²SCAN's values are of a state with spin, as the other methods' final runs have none, which is part of their spread. In r²SCAN its moments gain under 5 meV, and weren't checked on denser k-points, so the state with no spin may be as low. In r²SCAN two starts ended in different states of the spins. ", "r²SCAN": 0.418, "PBEsol": 0.441, "RPBE": 0.415}, {"member": "1.11 nm, of Ni8NSi8", "r²SCAN": 0.451, "PBEsol": 0.455, "RPBE": 0.426}], "agreement": {"margin": 0.02, "all methods": {"on_each_member's_sign": {"agree": 2, "disagree": 0}, "on_each_pair's_order": {"agree": 0, "disagree": 0, "too_close_to_tell": 1}}, "PBEsol against r²SCAN": {"on_each_member's_sign": {"agree": 2, "disagree": 0}, "on_each_pair's_order": {"agree": 0, "disagree": 0, "too_close_to_tell": 1}, "mean_difference": 0.0135, "mean_absolute_difference_as_percent_of_the_mean_size": 3.1, "mean_absolute_difference_in_changes_between_members_as_percent_of_their_mean_size": 57.6}, "RPBE against r²SCAN": {"on_each_member's_sign": {"agree": 2, "disagree": 0}, "on_each_pair's_order": {"agree": 0, "disagree": 0, "too_close_to_tell": 1}, "mean_difference": -0.014, "mean_absolute_difference_as_percent_of_the_mean_size": 3.2, "mean_absolute_difference_in_changes_between_members_as_percent_of_their_mean_size": 66.7}}}, {"quantity": "the adsorption energy over half a molecule, in eV", "methods_and_checks": ["Plane-wave DFT in VASP, for perfect, free-standing cuts through the crystal, relaxed in r²SCAN, and scaled to each other method's lattice. The cover has one atom in each repeat of the bare film, or 5.9 per nm². It's perfectly ordered, so it changes the bands but scatters nothing. Its atoms lie 3.3 Å apart, in rows that are 5.1 Å apart and run at 0° to [010] and 90° to [100]. Sizes are nominal. The ballistic conductance counts the open channels at 300 K, and isn't a resistivity. It hasn't been checked against measurements."], "members": [{"member": "0.84 nm, of Ni6NSi6", "note": "It has moments in r²SCAN, unlike the bulk in these runs. r²SCAN tends to overestimate a metal's moments, so they may be too large or spurious. Only r²SCAN's values are of a state with spin, as the other methods' final runs have none, which is part of their spread. In r²SCAN its moments gain under 5 meV, and weren't checked on denser k-points, so the state with no spin may be as low. In r²SCAN two starts ended in different states of the spins. ", "r²SCAN": -0.15, "PBEsol": -0.23, "RPBE": 0.24}, {"member": "1.11 nm, of Ni8NSi8", "r²SCAN": -0.14, "PBEsol": -0.22, "RPBE": 0.26}], "agreement": {"margin": 0.03, "all methods": {"on_each_member's_sign": {"agree": 0, "disagree": 2}, "on_each_pair's_order": {"agree": 0, "disagree": 0, "too_close_to_tell": 1}}, "PBEsol against r²SCAN": {"on_each_member's_sign": {"agree": 2, "disagree": 0}, "on_each_pair's_order": {"agree": 0, "disagree": 0, "too_close_to_tell": 1}, "mean_difference": -0.08, "mean_absolute_difference_as_percent_of_the_mean_size": 55.2, "mean_absolute_difference_in_changes_between_members_as_percent_of_their_mean_size": null}, "RPBE against r²SCAN": {"on_each_member's_sign": {"agree": 0, "disagree": 2}, "on_each_pair's_order": {"agree": 0, "disagree": 0, "too_close_to_tell": 1}, "mean_difference": 0.395, "mean_absolute_difference_as_percent_of_the_mean_size": 272.4, "mean_absolute_difference_in_changes_between_members_as_percent_of_their_mean_size": null}}}]}